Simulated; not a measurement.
{"reaction": "MoO2F2 + SiH4 → MoO(SiH3)(OH)F2", "what": "Addition in the gas: the H–SiH3 bond of SiH4 adds across Mo=O, with SiH3 going to Mo.", "about": "One reaction of two uncharged molecules in the gas. The first is a precursor for atomic layer or chemical vapour deposition, a fragment of one or the product of its earlier exchanges, and the other a co-reactant, etchant, by-product or radical that it may meet. Such reactions run where doses overlap, and are only analogues of those on a surface. The reaction was listed by rule, so the same pair may react faster in another way, and its molecules may never have been made. Each is taken as a monomer, though some, such as BH3 and many of Al's, dimerise. Formulas show which atoms are joined, and no multiple bonds.", "method": {"program": "PySCF 2.15.1, in Gaussian basis sets with density fitting. Elements beyond Kr have scalar-relativistic core potentials, and lighter ones no relativity.", "search": "The learned potential OrbMol-v2 searched each molecule's shapes, conformers and spins. It sought the path from random guesses with the bonds half made, and by drawing the free molecules together, and followed each saddle down on both sides. Isomers of one complex are taken to interconvert freely.", "structures": "The lowest few forms of each molecule and the lowest path's saddles were relaxed in ωB97X-D3(BJ), in def2-TZVP with def2-SVP on C and H. So were that path's intermediates, and the reactants' complex and the deepest one where the potential binds them by over 34 kJ/mol, in one whole spin. That functional also gave the harmonic vibrations (by finite differences), the dipoles, the Mayer bond orders and the Hirshfeld charges, whose free atoms are spherical, spin-restricted Hartree–Fock ones.", "energies": "Single points on those structures in def2-TZVPD, with no counterpoise correction. ωB97M-V is the main method, and each molecule has the spin that is lowest in it. Open shells are unrestricted, and so is a singlet saddle, pair's complex or molecule with a partly filled d shell, where ωB97X-D3(BJ) finds that lower. Those states were tested for stability only in that functional, from which the others start. The d⁰ molecules of Cr, Ru and Os were tested too, unless a doubt says otherwise, but are taken as open shells only where all four functionals prefer that by 8 kJ/mol or more, since exact exchange favours it. Other singlet molecules are restricted and untested. r²SCAN has no exact exchange, and usually puts barriers too low. Spin–orbit coupling is left out, but for the levels of free O, OH and halogen atoms, which are from separate first-order PBE0 runs in our DFT code.", "CCSD(T)": "On restricted Hartree–Fock orbitals with a frozen core, in def2-TZVPP, plus MP2's change on going to def2-QZVPP. It isn't extrapolated to a complete basis. Transition metals' outer s and p shells, and the d shells of Ga to Br and In to I, are correlated in these valence bases with no counterpoise correction, which overbinds their saddles and complexes (by up to 26 kJ/mol, or 39%, in a few tests in MP2).", "thermal_terms": "Ideal gases at 1 bar, of rigid rotors with unscaled harmonic vibrations, each in one conformer. The entropy of modes under about 100 cm⁻¹ is damped by Grimme's formula. All the methods share these terms.", "rates": "Transition-state theory from the free reactants over each saddle, with Eckart's tunnelling. That is in series with their meeting, as hard spheres 5 Å across, and with the products' parting, by detailed balance with such a meeting (or for a single product, with its falling apart at kT/h). They're forward rates, in the limit of high pressure, with any complex in a steady state. An error of 10 kJ/mol changes one eightfold at 300 °C. The shared entropies' error can be tenfold too, and isn't in the spread."}, "known_errors": ["Against measurements on small molecules, ωB97M-V missed three of our five marks. Its reaction enthalpies are off by 7 kJ/mol on average (8%) in 27 cases with no transition metal, which passed, and by 20 (24%) in 14 with one, which missed. Its 16 rates of abstraction are off threefold on average, which passed. Its 12 other rates are off twentyfold, and their changes between like cases by 106%, which missed. The worst are its only two of transition metals: Ti(NMe2)4 with NH3 is ten million times too slow, for no known reason, and Fe(CO)4 with H2, which changes spin, 20,000 times too fast. Its 20 activation energies are off by 7 kJ/mol (42%), which missed. In that order CCSD(T), which lacks that Ti case, is off by 6%, 16%, elevenfold, eightfold and 21%. Four more cases have no calculated rate. Nearly all the rates are of silanes and germanes, and none is of Mo, W, Ru, Rh or Ir, nor of an exchange between centres, a silylation, an addition to an oxo or a transfer of O.", "In 47 random cases with a rate, most of them small, a separate search from other random starts gave one over ten times higher in 1 (2%), by 300,000 times, and over ten times lower in 2.", "DFT refines only the potential's lowest saddle for a stage, unless that fails. "], "molecules": {"MoO2F2": {"spin": "singlet", "charges_e": ["Mo +1.10"], "dipole_D": 0.82, "symmetry_number": 2}, "SiH4": {"spin": "singlet", "reacting_bonds": ["H–Si 1.48 Å, order 0.96"], "dipole_D": 0.0, "symmetry_number": 12}, "MoO(SiH3)(OH)F2": {"spin": "singlet", "reacting_bonds": ["Mo–Si 2.53 Å, order 0.93", "H–O 0.96 Å, order 0.95"], "charges_e": ["Mo +0.90"], "dipole_D": 3.43, "symmetry_number": 1}}, "the_parted_bond_in_the_product": "H–Si 2.96 Å, order 0.00", "reaction_enthalpy_at_298_K_kJ_mol": {"ωB97M-V": 39.7, "PW6B95-D3(BJ)": 42.2, "PBE0-D3(BJ)": 36.6, "r²SCAN-D4": 49.2, "CCSD(T)": 56.7, "range": "20.1 kJ/mol, 45% of their mean size", "signs": "agree"}, "of_which_zero_point_kJ_mol": 9.9, "reaction_entropy_at_298_K_J_mol_K": -118.8, "ωB97M-V_reaction_free_energy_at_1_bar_kJ_mol": {"100 °C": 84.4, "200 °C": 96.4, "300 °C": 108.0, "400 °C": 119.5}, "paths": [{"whole_spin": "singlet", "tries": 192, "path": "The lowest found. A lower one may exist.", "stages": [{"saddle_between": "the reactants' complex and the product, by descents in DFT", "imaginary_mode_cm-1": "1498i", "enthalpy_over_the_free_reactants_at_298_K_kJ_mol": {"ωB97M-V": 166.6, "PW6B95-D3(BJ)": 159.9, "PBE0-D3(BJ)": 148.0, "r²SCAN-D4": 150.8, "CCSD(T)": 165.3, "range": "18.6 kJ/mol, 12% of their mean size", "signs": "agree"}, "of_which_zero_point_kJ_mol": -0.2, "entropy_at_298_K_J_mol_K": -135.4, "parting": ["H–Si 1.91 Å, order 0.26"], "forming": ["Mo–Si 2.72 Å, order 0.71", "H–O 1.25 Å, order 0.42"], "other_bonds_between_the_two": ["Mo–H 1.86 Å, order 0.25"], "charge_on_the_first_reactants_atoms_e": -0.13, "structure_Å": "Mo 0.00 0.00 0.00; F -1.41 0.77 0.92; F -1.02 0.46 -1.53; O 1.33 0.96 0.19; O 0.34 -1.58 0.72; Si 1.06 -1.08 -2.26; H 1.46 0.22 -2.82; H 2.24 -1.99 -2.21; H -0.05 -1.72 -3.00; H 0.75 -1.64 -0.45"}]}], "rates": {"°C": [100, 200, 300, 400], "log10_rate_constant_cm3_per_molecule_and_s": {"ωB97M-V": [-36.0, -31.3, -28.1, -25.7], "PW6B95-D3(BJ)": [-35.1, -30.5, -27.4, -25.2], "PBE0-D3(BJ)": [-33.4, -29.2, -26.4, -24.3], "r²SCAN-D4": [-33.8, -29.5, -26.6, -24.5], "CCSD(T)": [-35.8, -31.1, -27.9, -25.6], "range": [2.6, 2.1, 1.7, 1.4]}, "ωB97M-V_log10_chance_per_collision": [-26.6, -21.9, -18.8, -16.5], "ωB97M-V_limited_at_300_°C_by": "a saddle", "ωB97M-V_tunnelling_factor_at_the_highest_saddle": [6.9, 2.8, 1.9, 1.6]}, "doubts": ["A single product has to lose its energy in collisions, so at a reactor's low pressure the rate can be far lower, or the product may fall apart in another way."], "run_times": ["search over shapes, conformers and spins, with the learned potential OrbMol-v2, 3 runs (5 to 10 atoms): 13 to 32 s each on 4 vCPUs (AMD EPYC, Intel Xeon).", "ωB97X-D3(BJ) relaxations and vibrations, and single points in four functionals, in PySCF, 2 runs (5 to 10 atoms): 117 to 588 s each on 8 vCPUs (AMD EPYC).", "ωB97X-D3(BJ) relaxations and vibrations, and single points in four functionals, in PySCF (5 atoms): 24 s on 4 vCPUs (AMD EPYC).", "search for a reaction's path, with the learned potential OrbMol-v2, 2 runs (10 atoms): 165 to 256 s each on 16 vCPUs (AMD EPYC, Intel Xeon).", "ωB97X-D3(BJ) saddle search and vibrations, and single points in four functionals, in PySCF (10 atoms): 1,222 s on 8 vCPUs (AMD EPYC).", "CCSD(T) in a triple-zeta basis, and MP2 in that and a quadruple-zeta one, in PySCF, 2 runs (10 atoms): 778 to 852 s each on 16 vCPUs (AMD EPYC, Intel Xeon).", "CCSD(T) in a triple-zeta basis, and MP2 in that and a quadruple-zeta one, in PySCF (5 atoms): 209 s on 8 vCPUs (AMD EPYC).", "CCSD(T) in a triple-zeta basis, and MP2 in that and a quadruple-zeta one, in PySCF (5 atoms): 38 s on 4 vCPUs (AMD EPYC)."]}